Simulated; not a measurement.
{"formula": "Rb5CmO4", "space_group": "Pmmn", "property": "Bader charges", "method": {"name": "r²SCAN+rVV10, with Bader's analysis of the density", "program": "our DFT code", "known_error": "In our tests on over 100 crystals, our DFT code's and VASP's mean charges of an element differed by 0.01 e in the median, and by about 0.3 e at most, in perchlorates, where our DFT code's match a calculation with all the electrons."}, "notes": ["A Bader charge is not an oxidation state: in a salt it's usually smaller, and in an alloy it also counts how the atoms share the space.", "Our own script averages the atoms' charges, and gives any maximum of the density on a bond between two like atoms of a non-metal or metalloid to those atoms.", "The values leave out spin–orbit coupling.", "The remaining notes are on the crystal's structure and ground state.", "Nearly all the compounds of Cm from which the hull is built are copies of like elements' compounds, so a missing competing phase is likelier than usual.", "The gap in r²SCAN+rVV10 is typically 20 to 30% too narrow, by our tests.", "With spin–orbit coupling a gap in r²SCAN+rVV10 is usually too narrow, so it needn't be nearer the real one than the gap without.", "r²SCAN+rVV10 can choose the wrong magnetic order, or give one to a crystal that really has none."], "caution": "The crystal's structure or ground state is in some doubt; see the notes after the results.", "structure": {"origin_choice": 2, "cell": {"a": 8.479, "b": 8.99, "c": 6.56}, "sites": [["Rb", "2a", 0.25, 0.25, 0.1692], ["Rb", "8g", 0.0145, 0.5614, 0.2598], ["Cm", "2b", 0.25, 0.75, 0.7858], ["O", "4e", 0.25, 0.5413, 0.967], ["O", "4f", 0.5292, 0.25, 0.3922]], "relaxed_in": "r²SCAN+rVV10", "starting_structure": "a guess, made by putting other elements into another crystal's structure, with its cell estimated from like compounds, by learned potentials and a fit to DFT's volumes"}, "values": {"mean_charges_e": {"Rb": 0.79, "Cm": 1.82, "O": -1.44}, "mean_basin_volumes_Å3": {"Rb": 27.5, "Cm": 23.9, "O": 20.7}}, "ground_state": {"method": "r²SCAN+rVV10", "program": "our DFT code", "energy_above_hull_meV_per_atom": 0, "magnetic_order": "antiferromagnetic", "kind_of_order_is_decided_in_this_method": false}, "notes_on_the_results": {"notes": ["The basins leave out 2% of the cell, where the density is under 0.001 electrons per bohr³.", "The remaining notes are on the crystal's structure and ground state.", "The magnetic order is undecided, since the lowest states are too close to rank with confidence."]}, "run_times": {"this_property": ["Our DFT code, r²SCAN+rVV10 single point with Bader charges (20 atoms, 72 k-points, spin-polarised): 85 s on 16 vCPUs (Intel Xeon)."]}}